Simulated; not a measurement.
{"formula": "SrYBi", "space_group": "I4/mmm", "property": "orbital make-up of the electronic states", "method": {"name": "r²SCAN+rVV10, with Löwdin's projections of the states", "program": "our DFT code", "known_error": "In our tests on 61 crystals, our DFT code and VASP agreed within 0.05 eV on a centre and 1 point on a share nine times in ten, but another choice of orbitals often changes a share by 10 to 60% of itself, and typically moves a centre by 0.1 eV, or by 0.3 for an early metal's d and 0.7 for a metal's p."}, "notes": ["Our DFT code projects the states on free atoms' orbitals, made orthogonal by Löwdin's method, and our own script averages over energy, so counts and shares are approximate.", "A shell's centre is the mean energy of the middle 80% of its filled states, over all its element's atoms, and its marks are the means around their 10% and 90% points. Its count includes its share of the bonds, so a formally empty shell has one too.", "Energies are from the Fermi level, and states are counted down to −17 eV. A shell may have gaps between its marks, so its centre is a mean and needn't be a level. Weight in a distant band can pull a mark far out, and the centre too.", "Densities of states are of both spins, and are converged to about 5%, except beside narrow peaks and in dips. Those at the Fermi level are averaged over about 0.1 eV, so beside a steep edge they take in its tail.", "The rest of the states lies in shells that aren't named, such as most elements' outer s, or in no orbital, as between the atoms. Most metals' empty p shells aren't projected on, so their neighbours' counts and shares take in part of that weight.", "The empty d shell of Sr is projected on for the shares, and not for the counts.", "The d shells of Sr and Y are wide enough to take in part of the neighbours' states, so their weight in the filled states and at the Fermi level can be too high.", "These states are calculated without spin–orbit coupling, which would split Bi 6p.", "The remaining notes are on the crystal's structure and ground state.", "r²SCAN+rVV10 can give a metal moments that are too large, or that the real one lacks, and can choose the wrong order."], "caution": "The crystal's structure or ground state is in some doubt; see the notes after the results.", "structure": {"cell": {"a": 4.862, "c": 17.541}, "sites": [["Sr", "4e", 0, 0, 0.1735], ["Y", "4c", 0, 0.5, 0], ["Bi", "4e", 0, 0, 0.3707]], "relaxed_in": "r²SCAN+rVV10", "starting_structure": "a guess, made by putting other elements into a structure that a learned potential had relaxed, and scaling its cell"}, "values": {"filled_shells": {"Y 4d": {"electrons_per_atom": 2.1, "centre_eV": -1.6, "lower_mark_eV": -5.2, "upper_mark_eV": -0.2}, "Bi 6s": {"electrons_per_atom": 1.7, "centre_eV": -11.35, "lower_mark_eV": -11.6, "upper_mark_eV": -10.8}, "Bi 6p": {"electrons_per_atom": 4.4, "centre_eV": -2.88, "lower_mark_eV": -4.0, "upper_mark_eV": -2.0}}, "states_at_the_fermi_level_per_eV_per_atom": 0.54, "mean_states_per_eV_per_atom_in_ranges_from_the_fermi_level": {"−1.5 to 0 eV": 0.42, "−0.3 to 0 eV": 0.44, "0 to 0.3 eV": 0.74, "0 to 1.5 eV": 0.93}, "shares_at_the_fermi_level_percent": {"Y 4d": 59, "Sr 4d": 25, "Bi 6p": 4, "Bi 6s": 1, "the rest": 11}, "states_at_the_fermi_level_per_eV_per_atom_of_its_element": {"Sr 4d": 0.41, "Y 4d": 0.95, "Bi 6s": 0.01, "Bi 6p": 0.069}}, "ground_state": {"method": "r²SCAN+rVV10", "program": "our DFT code", "energy_above_hull_meV_per_atom": 24, "magnetic_order": "ferromagnetic", "kind_of_order_is_decided_in_this_method": false}, "notes_on_the_results": {"notes": ["Within 1.5 eV of the Fermi level the density of states, per eV and atom and averaged over about 0.1 eV, is highest (1.27) at +0.50 eV. Within 1.5 eV of the Fermi level it is lowest (0.19) at the lower end of that range.", "The remaining notes are on the crystal's structure and ground state.", "The magnetic order is undecided, since the lowest states are too close to rank with confidence."]}, "run_times": {"this_property": ["Our DFT code, r²SCAN+rVV10 single point with density of states, 4 runs (6 atoms, 14×14×14 k-mesh for the density of states, spin-polarised): from 42 s (8×8×8 k-mesh) to 73 s (12×12×12 k-mesh) on 16 vCPUs (AMD EPYC), summing to 3.6 min.", "Of these, the runs added for the analysis of the shells (methods run: r²SCAN+rVV10) used 31 vCPU-minutes.", "Of these, the runs added for the analysis of the Fermi level (methods run: r²SCAN+rVV10) used 28 vCPU-minutes.", "A calculation may also rest on runs that weren't added for it."]}}